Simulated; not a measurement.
{"material": "Fm-3m KF(100) on P-1 Nb₂Se₉(001)", "family": "junctions of semiconductors and insulators", "design": {"substrate": "Nb2Se9", "film": "KF", "fit": 1}, "method": "Our DFT code. r²SCAN+rVV10 with PAW at 480 eV and a dipole correction, on two stoichiometric slabs that meet at one interface, in vacuum. A metal's slab is about 12 Å thick, and another's about 18 to 22 Å, or less in the densest crystals. The learned potential PET-MAD, with D3, thins the strained film, relaxes each slab's far face, and searches the placings of a few stored endings. It moves a magnetic metal, and some other magnets, only as a whole, and those thin as a usual metal does. For up to three pairs of endings, DFT then relaxes up to 6 Å on each side of the interface, with the rest of the film rigid, and the same atoms of each slab alone. The values are those of the pair with the highest work of separation less the cost of its two cuts, which is the potential's less what the bare slabs gain in DFT. Band edges are the unstrained bulk crystals' in HSE06, plus spin–orbit shifts from r²SCAN in VASP where an element is as heavy as Cu (in a magnet, only with Se, Br, Te or I). They are lined up by the atoms' potentials in each slab's middle, and followed to the interface along any field there. Where a metal's carriers enter r²SCAN's own bands, they are read just behind the relaxed atoms. The crystals were relaxed once beforehand in VASP's r²SCAN+rVV10, and PET-MAD ranked their faces.", "check_against_measurements": {"summary": "The valence offsets were compared with published measurements on 103 pairs, whatever face was measured, and the conduction offsets on 40, many of them derived from measured gaps. They were 0.91 and 0.93 eV off (root mean square). Half of the valence offsets were within 0.38 eV, but 19 missed by over 1 eV, and the worst by 3.9 eV. Sorted afterwards, those with a face that is said to be made neutral by a partly filled plane, or with a warning of a field, did no better than predicting no change, and those with a gap of over 6 eV were about 1.2 eV off. The work and the dipole are unchecked. About a fifth of the library was added after this comparison: most of its magnets, ordered alloys and semimetals, every crystal of over 24 atoms, and those with Pr, Nd or a noble gas.", "properties": {"valence offset": {"bar": "missed, with a mean error in a change of 0.92 eV, against a bar of 0.35 and 1.76 for predicting no change", "least_change_taken_as_resolved": "0.95 eV"}, "conduction offset": {"bar": "missed, with a mean error in a change of 0.70 eV, against a bar of 0.35 and 1.42 for predicting no change", "least_change_taken_as_resolved": "0.95 eV"}}}, "known_limit": "Our DFT code often warns that a k-mesh, which is shifted off Γ, lacks the crystal's symmetry. For 107 bulk crystals with that warning, the HSE06 gaps were within 0.1 eV of VASP's. Its effect on the slabs is untested.", "no_result": "In the learned potential PET-MAD the two crystals' atoms mix at once, so the search found no abrupt interface.", "run_times": ["r²SCAN+rVV10 potentials and edges of a bulk crystal in our DFT code, 2 runs (2 to 22 atoms): 5 to 24 s each on 16 vCPUs (AMD EPYC).", "HSE06 band edges of a bulk crystal in our DFT code (2 atoms): 5 s on 16 vCPUs (AMD EPYC).", "HSE06 band edges of a bulk crystal in our DFT code (22 atoms): 25 s on 60 vCPUs (AMD EPYC)."]}